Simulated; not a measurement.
{"property": "ideal tensile strength", "host": "Ru", "host_structure": "fcc", "load": "tension along [1 1 1]", "hydrostatic_pressure_GPa": 8, "series": ["The ideal strength of fcc Ru in tension along [1 1 1], by pressure"], "definition": "The crystal is stretched along [1 1 1], which is z, with its atoms and the other five stresses relaxed. The x axis is along [1 -1 0]. The pressure, which is negative in tension, is applied first and kept. Strains are from that state, and stresses are beyond it. The ideal strength is the first peak of the true stress against the engineering strain, along a path that keeps the cell's periodicity and the symmetry that the load leaves. It is an upper bound for a crystal with no defects, and real ones usually fail far below it.", "method": "r²SCAN, PBEsol and RPBE each relaxed the crystal and followed its own path, in VASP 6.6.1 (a patched build), in a cell of 1 atom with 19,683 k-points and Methfessel–Paxton smearing of 0.16 eV. All values are from plane waves to 600 eV and the PAW dataset Ru_sv_GW. Stresses were corrected for the basis's Pulay stress. An optimiser of ours relaxed whatever the load's symmetry leaves free, until what was left should change the stress by about 1% or 0.02 GPa, though a point, even the peak, can be some 6% high where the crystal is about to give way. The highest point was then nudged, within that symmetry, and relaxed again more tightly. A fall of under 2% or 0.12 GPa isn't counted as a peak. The peak is the highest calculated point, so its strain can be off by half a step, and its stress can be about 2% low. The runs had no spin, and at the highest stress a start from parallel moments found no lower state. r²SCAN's path was tested near its highest stress, and further back if it was unstable there. The test took the phonons by finite displacements (Phonopy), at the 32 wavevectors of a supercell of 32 atoms with 250 k-points, and long waves in every direction from the elastic constants under that stress. It misses instabilities at other wavevectors, and any that has healed by that strain. Wavevectors are in the conventional cell's reciprocal vectors. There is no spin–orbit coupling, zero-point motion or temperature.", "known_errors": "Values of this sort haven't been checked against measurements. In a sample of cases, a finer k-mesh with less smearing moved most peaks by under 1%, but several metals' by up to 7%. Where a curve pauses, the mesh can also decide whether that pause counts as the first peak, and so change the value severalfold. Single points in a second code, our DFT code, on the same structures gave most peak stresses within 2%, and all over 1 GPa within 6%. A metal's first slope is less certain than its peak. ", "peak_stress_GPa": {"r2SCAN": 58.8, "PBEsol": 61.3, "RPBE": 52.9}, "agreement": "The methods span 8.4 GPa, or 15% of their mean size.", "strain_at_the_peak_percent": {"r2SCAN": 20.0, "PBEsol": 20.0, "RPBE": 20.0}, "how_the_path_ends": {"r2SCAN, PBEsol and RPBE": "The stress passes through a smooth peak."}, "earlier_instability": "In r²SCAN the path becomes unstable at about 4.3% strain and 24.9 GPa, which is 42% of its highest stress, by a soft phonon at q = (1, 0, 0). Beyond that the crystal would leave this path. It may fail there, or turn into a less symmetric form that carries more, which wasn't followed.", "unstrained_crystal": {"space_group": "Fm-3m (225)", "conventional_cell_to_which_the_indices_refer": {"r2SCAN": {"a_ang": 3.756}, "PBEsol": {"a_ang": 3.741}, "RPBE": {"a_ang": 3.796}}, "structure_r2SCAN": {"cell_ang": [[-1.328, -0.767, 2.169], [1.328, -0.767, 2.169], [0.0, 1.533, 2.169]], "atoms_ang": ["Ru 0.000 0.000 0.000"]}}, "path_r2SCAN": {"columns": ["strain_percent", "stress_GPa", "enthalpy_meV_per_atom", "volume_change_percent", "strain_along_x_percent", "strain_along_y_percent", "the_Ru–Ru_bond_that_stretches_most_ang"], "rows": ["0.0 | 0.0 | 0.0 | 0.0 | 0.0 | 0.0 | 2.656", "1.0 | 6.44 | 2.6 | 0.6 | -0.2 | -0.2 | 2.672", "2.5 | 15.5 | 16.0 | 1.6 | -0.5 | -0.5 | 2.696", "5.0 | 28.5 | 61.2 | 3.2 | -0.8 | -0.8 | 2.738", "7.5 | 39.2 | 130.0 | 5.0 | -1.2 | -1.2 | 2.78", "10.0 | 47.3 | 217.2 | 6.8 | -1.5 | -1.5 | 2.823", "12.5 | 53.0 | 317.6 | 8.4 | -1.8 | -1.8 | 2.867", "15.0 | 56.5 | 426.6 | 10.1 | -2.1 | -2.1 | 2.911", "17.5 | 58.3 | 540.0 | 11.8 | -2.5 | -2.5 | 2.955", "20.0 | 58.8 | 654.9 | 13.4 | -2.8 | -2.8 | 2.999", "22.5 | 58.1 | 768.8 | 15.0 | -3.1 | -3.1 | 3.044", "25.0 | 56.6 | 879.7 | 16.6 | -3.4 | -3.4 | 3.089"]}, "tests_of_stability_r2SCAN": {"columns": ["strain_percent", "lowest_phonon", "stiffness_of_the_softest_long_wave_GPa"], "rows": ["2.5 | 2.45 THz at q = (1, 0, 0) | 121.6", "5.0 | 1.53i THz at q = (1, 0, 0) | 101.8", "10.0 | 4.20i THz at q = (1, 0, 0) | 63.3", "15.0 | 5.28i THz at q = (1, 0, 0) | 48.1"]}, "path_PBEsol_strain_percent_and_stress_GPa": "0.0 0.0; 1.0 6.63; 2.5 15.9; 5.0 29.3; 7.5 40.3; 10.0 48.7; 12.5 54.7; 15.0 58.6; 17.5 60.6; 20.0 61.3; 22.5 60.8; 25.0 59.5", "path_RPBE_strain_percent_and_stress_GPa": "0.0 0.0; 1.0 5.81; 2.5 14.0; 5.0 25.7; 7.5 35.2; 10.0 42.4; 12.5 47.6; 15.0 50.8; 17.5 52.4; 20.0 52.9; 22.5 52.3; 25.0 51.1", "at_the_highest_stress_r2SCAN": {"space_group": "R-3m (166)", "stresses_xx_yy_zz_yz_xz_xy_GPa_tension_positive": [-0.05, -0.05, 58.8, 0.0, 0.0, 0.0], "bonds_in_the_cell_with_their_lengths_unstrained_and_here_ang": ["3 Ru–Ru: 2.66 to 3.00", "3 Ru–Ru: 2.66 to 2.58"], "structure": {"cell_ang": [[-1.291, -0.745, 2.602], [1.291, -0.745, 2.602], [0.0, 1.491, 2.602]], "atoms_ang": ["Ru 0.000 0.000 0.000"]}}, "run_times": ["r²SCAN relaxation of the crystal, in VASP, 2 runs (1 atoms): 65 to 188 s each on 16 vCPUs (AMD EPYC).", "r²SCAN relaxations along the path, in VASP (1 atoms): 700 s on 16 vCPUs (Intel Xeon).", "r²SCAN single point at the peak, and a trial of moments, in VASP (1 atoms): 292 s on 16 vCPUs (AMD EPYC).", "r²SCAN phonons and stiffness of the unstrained crystal, in VASP (32 atoms): 2,394 s on 32 vCPUs (AMD EPYC).", "r²SCAN phonons and stiffness of the strained crystal, in VASP, 4 runs (32 atoms): 2,780 to 4,681 s each on 32 vCPUs (AMD EPYC, Intel Xeon).", "PBEsol relaxation of the crystal, in VASP (1 atoms): 32 s on 16 vCPUs (AMD EPYC).", "PBEsol relaxations along the path, in VASP (1 atoms): 326 s on 16 vCPUs (AMD EPYC).", "RPBE relaxation of the crystal, in VASP (1 atoms): 26 s on 16 vCPUs (Intel Xeon).", "RPBE relaxations along the path, in VASP (1 atoms): 418 s on 16 vCPUs (Intel Xeon)."]}